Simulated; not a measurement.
{"film": "amorphous Ga₂O₃", "defect": "one H in an oxygen vacancy", "series": "Single H atoms in oxygen vacancies in amorphous Ga₂O₃, from site to site", "method": "Plane-wave PAW DFT in our DFT code, at the one k-point (¼, ¼, ¼) and at the film's own fixed lattice. r²SCAN found the structures, with the middle of a smooth cutoff at 330 eV in the searches and then at 540 eV. HSE06, DD-PBE0 and HISS are single points at those structures, at 510 eV. DD-PBE0 has 1/ε∞ = 0.307 of exact exchange, by the film's calculated ε∞, and HISS is a double range-separated hybrid. An even number of electrons was relaxed without spin, and then tested for a lower magnetic state in r²SCAN, but in the hybrids only at saddles with a narrow gap. \"HSE06, relaxed\" is no single point, but has each structure converged again in HSE06. At each charge DFT relaxed starting structures about the site, and for a full shell that stayed there a learned potential proposed more. The lowest form at the site was taken, which needn't be the lowest in the cell. Where hops were searched, it then settled, step by step, into any lower minimum that it reaches with its electrons kept, either over less than 0.2 eV or, if that minimum is no hop away, by a way no higher than its lowest hop. Values are for the settled form unless they say otherwise. Only forms with the H on metal were searched, and a hydroxyl beside trapped electrons may lie lower. Further electrons count as the defect's if a metal within 4.2 Å of the H has a good share of them, so their trap may be a new bond beside it. Some starts at −1 moved metals or an O by 1 to 3 Å to make room for one, and how fast such a form arises is unknown. The learned potential followed up only the first round of those starts, and only where that gave a new or lower form. A hop moves an O or H by over 1.5 Å to another site, or changes what an H is bonded to. It keeps any trapped electrons at every minimum and saddle on its way, and in r²SCAN has a barrier back of at least 0.15 eV. Its barrier is r²SCAN's highest saddle over the start, with no zero-point energy or correction for images. Where it has several, those within 0.1 eV of that one were tested too, and some lower ones, as where its prefactor is large. Its rate adds the waiting time over any of them that lengthens the wait by a quarter or more in some method. An untested one may still be the slowest. A rate is along that one way, and counts no time in any minimum but the start. A hop's end may fall further. A single hop may be undone, so these aren't the activation energies of diffusion. Climbing-image nudged elastic bands (NEBs) ran towards the likeliest neighbouring minima. A saddle was sought at each hump, and any that converged was relaxed down both sides, until saddles, or NEBs with no hump, joined the two ends, or a few rounds had run. The lowest hops found are given, with each sort of end in turn. Rates are from harmonic transition-state theory with quantum modes and no thermal expansion, times Skodje and Truhlar's tunnelling factor for a parabolic barrier. A prefactor is one saddle's rate divided by exp(−barrier/kT), so it includes the zero-point energy, which the barrier leaves out. Every method's rate has r²SCAN's prefactor, in which any other mode within 15 cm⁻¹ of zero counts as 15. The modes are the whole cell's, at the lower cutoff. Structures and charges are r²SCAN's. In, Ga and Zn count as bonded to O within 2.65, 2.35 and 2.5 Å, and to H within 2.45, 2.2 and 2.25. A bond to O is broken or made if it passes that by 0.15 Å on both sides. Coordinates are in Å from the O, the vacant site, the H or the middle of two H.", "film's_making": "The film is modelled by 8 cubic, periodic and stoichiometric cells of 180 atoms, with no surface and no hydrogen of their own. A learned potential cooled each from a melt, at 10 K/ps from 1,900 to 700 K, at no pressure. r²SCAN relaxed the cells to zero pressure, though a cube keeps a shear stress of about 1 GPa, and aged them: it put a vacancy (neutral, and +2) or a proton at each O, or a hydride beside each metal atom, relaxed, undid that and relaxed again, and kept any form that was over 0.04 eV lower with no O–O or metal–metal bond. A wider search can still find lower ones. A sputtered or ALD film isn't made so, and its structure may differ.", "known_errors": "At 34 sites r²SCAN's search was repeated with twice the effort and another seed. Of their 50 lowest barriers, 37 stayed within 0.05 eV. The rest moved by a median of 24%, and three several-fold, mostly as the defect began in another form. At the full cutoff and with opposite finite differences, 12 hops' r²SCAN prefactors moved by 0.08 of a decade (root mean square; 20%), but the harmonic approximation itself wasn't tested. Converged again in cells eight times as large, in r²SCAN at the lower cutoff, 61 barriers moved by 0.10 eV (root mean square; 12% of their mean), and most where the defect rearranges the film widely. Nine more had saddles whose filled level lay over r²SCAN's conduction edge or within 0.3 eV of it, and at least four of those ionised. Even with their electrons kept at the defect, the nine fell by 25% on average (17% in HSE06 at those structures), and two by over 75%. At the same structures, 31 r²SCAN barriers differed in VASP by 0.05 eV (root mean square; 6%). Against the RPA at the same structures, 36 barriers of defects with H were on average 12% lower in r²SCAN, and 7 to 8% in HSE06 and DD-PBE0, while HISS's scattered by 12%. For 24 of bare vacancies, the root mean square difference was 5% in HSE06 and DD-PBE0, 10% in r²SCAN and 14% in HISS.", "lab_check": "We found no measured barrier or rate that is known to be this defect's, so these values are unchecked. Models of films' anneals and transistors' drift that were built on like calculations have missed their tests against measurements.", "cell": {"atoms": "Ga72 O108", "side_Å": 12.96, "film's_density_g/cm³": 5.26}, "site": "cell 8, site 83 (Ga3), an O that was chosen at random, apart from its cell's others", "charges": [{"charge": "+1", "start": {"vacant_O_site_in_the_perfect_film": {"its_metals_(and_how_many_O_each_has)": "Ga at 1.82 Å (4 O), Ga at 1.91 Å (5 O), Ga at 1.95 Å (5 O)", "Bader_charge_e": -1.34, "electron's_potential_energy_over_the_mean_at_O_eV": 0.39}, "hydrogen_is": "H on metal", "hydrogen": [{"nearest_O_Å": 2.573, "its_metals": "Ga at 1.78 Å (4 O), Ga at 1.78 Å (4 O)", "Bader_charge_e": -0.5}]}, "search": "36 relaxations at neighbouring places, 29 NEBs and 37 saddles", "hops": [{"hop": "H moves among the metals", "saddles_on_the_way": 1, "H_moves_Å": [2.02], "film's_change": {"furthest_move": "Ga by 0.45 Å"}, "saddle": {"its_unstable_mode_moves_most": "H", "hydrogen": [{"nearest_O_Å": 2.315, "its_metals": "Ga at 2.01 Å (4 O)", "Bader_charge_e": -0.52}], "atoms_within_3.5_Å_of_the_moving_H_xyz": "H 0.00 0.00 0.00; Ga -1.06 1.58 0.64; Ga 1.58 -0.01 1.68; O 0.46 1.40 1.79; O 0.55 -1.55 2.17; Ga -0.36 -2.60 0.93; O -2.00 -1.94 0.38; O 1.11 0.98 -2.41; O -2.04 0.23 -2.06; Ga 1.88 -0.66 -2.19; O -2.72 0.67 1.06; O -1.55 2.61 -0.78; O 0.26 -1.37 -2.81; Ga -2.62 -1.28 -1.30; Ga -0.56 0.47 -3.18; O 3.25 -0.22 0.89", "imaginary_wavenumber_cm⁻¹": 518}, "end": {"hydrogen_is": "H on metal", "hydrogen": [{"nearest_O_Å": 2.37, "its_metals": "Ga at 1.58 Å (4 O)", "Bader_charge_e": -0.41}]}, "end_over_the_start_eV": {"r²SCAN": 1.3, "HSE06": 1.3, "DD-PBE0": 1.32, "HISS": 1.37, "HSE06, relaxed": 1.31}, "barrier_eV": {"r²SCAN": 1.54, "HSE06": 1.51, "DD-PBE0": 1.51, "HISS": 1.56, "HSE06, relaxed": 1.51}, "barrier's_range_across_methods": {"eV": 0.05, "percent_of_their_mean": 3}, "repeats": [{"method": "Exact exchange with RPA correlation in our DFT code, on r²SCAN's orbitals, with a screening cutoff of 200 eV and at the same k-point and structures. The program warns of so coarse a mesh, but in one InGaZnO₄ cell a 2×2×2 one moved a level and two barriers by under 0.01 eV (about 1% of a barrier).", "barrier_eV": 1.54}], "zero-point_change_eV": -0.06, "rates": {"100 °C": {"prefactor_THz": 69.0, "log10_of_the_rate_per_second": {"r²SCAN": -6.9, "HSE06": -6.6, "DD-PBE0": -6.5, "HISS": -7.2, "HSE06, relaxed": -6.6}, "range_in_decades": 0.7, "H's_rate_over_D's": 2.2}, "250 °C": {"prefactor_THz": 44.0, "log10_of_the_rate_per_second": {"r²SCAN": -1.2, "HSE06": -0.9, "DD-PBE0": -0.9, "HISS": -1.4, "HSE06, relaxed": -0.9}, "range_in_decades": 0.5, "H's_rate_over_D's": 1.7}, "400 °C": {"prefactor_THz": 36.0, "log10_of_the_rate_per_second": {"r²SCAN": 2.0, "HSE06": 2.2, "DD-PBE0": 2.3, "HISS": 1.9, "HSE06, relaxed": 2.2}, "range_in_decades": 0.4, "H's_rate_over_D's": 1.5}}}, {"hop": "from H on metal to a hydroxyl", "saddles_on_the_way": 1, "H_moves_Å": [2.63], "film's_change": {"furthest_move": "O by 0.88 Å", "move_over_0.5_Å": "2 O and 2 Ga", "bonds_broken": "3 Ga–O", "bonds_made": "1 Ga–O"}, "saddle": {"its_unstable_mode_moves_most": "H", "hydrogen": [{"nearest_O_Å": 1.484, "its_metals": "Ga at 1.72 Å (3 O), Ga at 1.89 Å (3 O)", "Bader_charge_e": -0.18}], "atoms_within_3.5_Å_of_the_moving_H_xyz": "H 0.00 0.00 0.00; O 1.39 0.10 0.50; Ga -1.06 0.33 1.32; Ga -0.76 -0.28 -1.72; O 0.44 -1.69 -1.66; Ga 2.36 1.31 -0.43; O 1.32 1.31 -2.04; O 0.18 0.21 2.78; Ga 1.60 -0.94 2.12; Ga 0.38 -2.94 -0.30; O -2.01 -1.17 1.96; O -2.18 1.76 1.19; O -1.24 1.32 -2.48; O 1.41 -2.61 1.15", "imaginary_wavenumber_cm⁻¹": 1160}, "end": {"hydrogen_is": "a hydroxyl", "hydrogen": [{"nearest_O_Å": 0.979, "next_O_Å": 1.77, "between_those_O_Å": 2.72, "nearest_O's_metals": "Ga at 1.86 Å (4 O), Ga at 2.11 Å (5 O)", "Bader_charge_e": 0.61}], "trapped_electrons": {"of_the_highest_filled_level": "Ga with 3 O has 17% (and gains 0.62 e), Ga with 3 O has 17% (and gains 0.63 e)", "closest_of_those_metals": "Ga–Ga at 2.56 Å, against 3.26 in the perfect film"}}, "end_over_the_start_eV": {"r²SCAN": 0.01, "HSE06": -0.21, "DD-PBE0": -0.29, "HISS": -0.44, "HSE06, relaxed": -0.21}, "barrier_eV": {"r²SCAN": 1.63, "HSE06": 1.56, "DD-PBE0": 1.53, "HISS": 1.46, "HSE06, relaxed": 1.56}, "barrier's_range_across_methods": {"eV": 0.18, "percent_of_their_mean": 11}, "zero-point_change_eV": 0.01, "rates": {"100 °C": {"prefactor_THz": 77.0, "log10_of_the_rate_per_second": {"r²SCAN": -8.2, "HSE06": -7.2, "DD-PBE0": -6.8, "HISS": -5.8, "HSE06, relaxed": -7.2}, "range_in_decades": 2.4, "H's_rate_over_D's": 2.8}, "250 °C": {"prefactor_THz": 57.0, "log10_of_the_rate_per_second": {"r²SCAN": -2.0, "HSE06": -1.3, "DD-PBE0": -1.0, "HISS": -0.3, "HSE06, relaxed": -1.3}, "range_in_decades": 1.7, "H's_rate_over_D's": 1.9}, "400 °C": {"prefactor_THz": 53.0, "log10_of_the_rate_per_second": {"r²SCAN": 1.5, "HSE06": 2.1, "DD-PBE0": 2.3, "HISS": 2.8, "HSE06, relaxed": 2.0}, "range_in_decades": 1.3, "H's_rate_over_D's": 1.7}}}, {"hop": "from H on metal to a hydroxyl", "saddles_on_the_way": 2, "H_moves_Å": [3.28], "film's_change": {"furthest_move": "O by 1.57 Å", "move_over_0.5_Å": "5 O and 5 Ga", "bonds_broken": "6 Ga–O", "bonds_made": "5 Ga–O"}, "saddle": {"its_unstable_mode_moves_most": "H", "hydrogen": [{"nearest_O_Å": 1.357, "next_O_Å": 2.66, "between_those_O_Å": 2.58, "nearest_O's_metals": "Ga at 1.83 Å (4 O), Ga at 2.02 Å (5 O)", "its_metals": "Ga at 1.84 Å (3 O), Ga at 2.09 Å (4 O)", "Bader_charge_e": -0.06}], "atoms_within_3.5_Å_of_the_moving_H_xyz": "H 0.00 0.00 0.00; O -0.04 -0.03 -1.36; Ga 1.57 0.95 0.12; Ga -0.41 -0.84 1.87; Ga -0.73 -1.64 -1.90; O 0.90 2.33 -0.92; Ga -0.69 1.83 -1.84; O 0.81 -2.18 1.39; O 2.69 -0.54 -0.09; O -2.24 -0.35 1.60; Ga -2.91 0.17 -0.09; O -2.29 1.68 -0.85; O -2.48 -1.27 -1.20; O 0.24 0.07 3.41; Ga 2.62 -1.85 1.23; O 2.57 1.59 1.66; O 0.17 -3.16 -1.42", "imaginary_wavenumber_cm⁻¹": 1350}, "end": {"hydrogen_is": "a hydroxyl", "hydrogen": [{"nearest_O_Å": 0.97, "next_O_Å": 2.11, "between_those_O_Å": 3.06, "nearest_O's_metals": "Ga at 1.85 Å (4 O), Ga at 2.13 Å (5 O)", "Bader_charge_e": 0.59}], "trapped_electrons": {"of_the_highest_filled_level": "Ga with 3 O has 24% (and gains 0.70 e), Ga with 3 O has 21% (and gains 0.55 e)", "closest_of_those_metals": "Ga–Ga at 2.45 Å, against 3.42 in the perfect film"}}, "end_over_the_start_eV": {"r²SCAN": 0.21, "HSE06": 0.01, "DD-PBE0": -0.03, "HISS": -0.15, "HSE06, relaxed": 0.01}, "barrier_eV": {"r²SCAN": 1.85, "HSE06": 1.75, "DD-PBE0": 1.73, "HISS": 1.7, "HSE06, relaxed": 1.75}, "barrier's_range_across_methods": {"eV": 0.15, "percent_of_their_mean": 9}, "zero-point_change_eV": -0.01, "rates": {"100 °C": {"prefactor_THz": 960.0, "log10_of_the_rate_per_second": {"r²SCAN": -10.0, "HSE06": -8.6, "DD-PBE0": -8.4, "HISS": -8.0, "HSE06, relaxed": -8.7}, "range_in_decades": 2.0, "H's_rate_over_D's": 4.3}, "250 °C": {"prefactor_THz": 410.0, "log10_of_the_rate_per_second": {"r²SCAN": -3.2, "HSE06": -2.2, "DD-PBE0": -2.1, "HISS": -1.8, "HSE06, relaxed": -2.3}, "range_in_decades": 1.5, "H's_rate_over_D's": 2.2}, "400 °C": {"prefactor_THz": 330.0, "log10_of_the_rate_per_second": {"r²SCAN": 0.7, "HSE06": 1.4, "DD-PBE0": 1.5, "HISS": 1.8, "HSE06, relaxed": 1.4}, "range_in_decades": 1.1, "H's_rate_over_D's": 1.8}}}]}], "note_on_the_runs": "A run of rough relaxations has up to four, with the time of all and the steps of the longest.", "run_times": ["rough r²SCAN relaxations of a search, in our DFT code, 9 runs (180 atoms): 341 to 569 s each on 8 vCPUs (AMD EPYC).", "rough r²SCAN bands, with their saddles and descents, in our DFT code, 29 runs (180 atoms): 122 to 2,896 s each on 8 vCPUs (AMD EPYC).", "r²SCAN saddle search and single point, in our DFT code, 3 runs (180 atoms): 315 to 323 s each on 8 vCPUs (AMD EPYC).", "single points in HSE06, DD-PBE0, HISS, with the search for lower states, in our DFT code, 6 runs (180 atoms): 38 to 57 s each on one H200.", "HSE06 saddle search and single point, in our DFT code, 3 runs (180 atoms): 27 to 32 s each on one H200.", "r²SCAN relaxation and single point, in our DFT code, 3 runs (180 atoms): 226 to 249 s each on 8 vCPUs (AMD EPYC).", "HSE06 relaxation and single point, in our DFT code, 3 runs (180 atoms): 22 to 40 s each on one H200.", "the whole cell's rough r²SCAN force constants, by finite differences, in our DFT code, 4 runs (180 atoms): 164 to 365 s each on one H200.", "single point with r²SCAN, then the RPA, in our DFT code, 2 runs (180 atoms): 87 to 89 s each on one H200."]}